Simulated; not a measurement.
{"subject": "Diffusion of O along the Σ13 (510)[001] symmetric tilt boundary of Mo (bcc)", "series": ["Solutes and the host's own atoms diffusing along the Σ13 (510)[001] symmetric tilt boundary of Mo (bcc), in which the moving element changes", "Diffusion of O along grain boundaries of Mo (bcc), in which the boundary changes", "Diffusion of O along the Σ13 (510)[001] symmetric tilt boundary of metals, in which the host changes"], "method": "Plane-wave PAW r²SCAN, at a cutoff of 540 eV, with no spin–orbit coupling, zero-point energy, tunnelling or entropy. The periodic cell has 126 sites and one defect, 9.3 Å from its images. Its size is fixed, as are the atoms at its second boundary, 13.2 Å away. The perfect crystal's cell has 128 sites, and meshes that are about as dense. A learned potential proposed the defect's forms and the hops between them, some of several atoms at once, within about 4.5 Å of the boundary. An optimiser of ours then relaxed on r²SCAN's forces the forms that might be lowest, and the forms and saddles of the lowest routes, aiming at 0.03 eV/Å, on 6 k-points and with a Gaussian smearing of 0.25 eV. Those runs had no spin. Hops in which atoms pass from site to site in a ring round the cell were left out. Each relaxed hop was traced from end to end, in steps that move no atom by more than about 1 Å, so a short one may have no points but its ends and its top. No frequencies were calculated. Each energy is a single point on 30 k-points, with a search for lower electronic states, extrapolated from a smearing of 0.15 eV. There the program solves a few k-points and interpolates to the rest, and the search's trials take a coarser mesh. The other methods are such single points on r²SCAN's deciding structures, on 30 k-points, scaled to their own volume of Mo: PBEsol (510 eV, lengths × 0.9932) and RPBE (510 eV, lengths × 1.008). Lengths, charges and moments are r²SCAN's. A route is a chain of hops that carries O on without end, at least partly along the named direction, and its migration barrier is its highest point over that defect's lowest form. Each activation energy counts from the lowest state in its own cell, so where the boundary binds the mover it can have a higher one than the crystal and still carry more. An activation energy adds the cost of forming that defect from the lowest state of O in the same cell, with the host's atoms taken from or given to the perfect crystal. O was made to travel only as an interstitial.", "known_errors": "In random cases without a gap, a second search, twice as hard and on another potential, changed the easiest direction's value by 0.03 eV on average (2% of the mean value), and by over 0.1 eV in 4 of 32, and the other direction's by 0.02 eV on average (1% of the mean value), and by over 0.1 eV in 3 of 32. In tests, mostly of metals' grain boundaries, a new search in a cell of about twice the area changed the easiest direction's value by 0.15 eV on average (8% of the mean value), and by over 0.1 eV in 7 of 12, and the other direction's by 0.13 eV on average (6% of the mean value), and by over 0.1 eV in 3 of 11. One ordered boundary or interface at 0 K isn't a real one, which is more disordered and has many routes.", "lab_check": "This sort missed its lab check, of activation energies in metals. Differences between guests in one metal were off by 0.41 eV, or 148% of their measured size. Differences between metals' self-diffusion were off by 0.50 eV, or 54% of their measured size. Most guests' measurements are of the triple product, which includes segregation, and were compared with the route's top over the guest in the perfect crystal. The median of three of our higher-energy boundaries stood for a polycrystal. Each was taken in its easiest direction, though a real polycrystal needs the harder ones too.", "clean_boundary": {"method": "r²SCAN", "crystal": "bcc", "sigma": 13, "disorientation_deg": 22.62, "energy_J_m2": 1.951, "excess_volume_A": 0.21, "work_of_separation_J_m2": 4.9, "roomiest_hole_radius_A": 2.31, "roomiest_hole_radius_in_the_bulk_A": 1.76, "repeat_in_coincidence_cells": 1, "found_by": "A search of 3,068 trials on interatomic potentials, ranked by the learned PET-MAD, varied the grains' slide, the boundary's number of atoms and its repeat, at the crystal's composition. r²SCAN relaxed the lowest candidates, and this is the lowest of those that ended soundly, or the simplest that ties with it."}, "doubts": ["Some of these results are doubtful; see the notes after them."], "in_the_perfect_crystal": [{"defect": "O on a site", "searched": {"PET-MAD": {"starts": 5, "forms": 1}, "r²SCAN": {"forms": 1}}, "forms": [{"form": "A", "O": {"neighbours_A": {"Mo": [2.03, 2.18, 2.19, 2.19, 2.19]}, "next_atom_beyond_those_A": 3.43, "Voronoi_volume_A3": 13.4, "from_the_nearest_Mo_site_A": 1.3, "Bader_charge_e": -1.2}, "over_the_lowest_form_eV": {"r²SCAN": 0.0}}], "lowest_form_over_the_lowest_state_of_O_here_eV": {"r²SCAN": 0.33, "PBEsol": 0.28, "RPBE": 0.25}}, {"defect": "O as an interstitial", "searched": {"PET-MAD": {"starts": 22, "forms": 2, "paths": 24}, "r²SCAN": {"forms": 1, "paths": 1, "further_tops_looked_at": 3}}, "forms": [{"form": "A", "O": {"neighbours_A": {"Mo": [1.93, 1.93, 2.19, 2.22, 2.27, 2.31]}, "next_atom_beyond_those_A": 3.49, "Voronoi_volume_A3": 9.8, "Bader_charge_e": -1.29}, "over_the_lowest_form_eV": {"r²SCAN": 0.02}}], "lowest_form_over_the_lowest_state_of_O_here_eV": {"r²SCAN": 0.0, "PBEsol": 0.0, "RPBE": 0.0}, "main_hops": [{"hop": 1, "between_forms": ["A", "A"], "atoms_that_move_A": [["O", 1.63]], "O_at_the_top": {"neighbours_A": {"Mo": [1.95, 1.96, 1.97, 1.97]}, "next_atom_beyond_those_A": 2.86, "Voronoi_volume_A3": 10.2, "Bader_charge_e": -1.24}, "top_over_its_two_ends_eV": {"r²SCAN": [-0.02, -0.02]}, "top_over_the_lowest_form_eV": {"r²SCAN": 0.0}}], "lowest_route_in_any_direction": {"hops_in_a_repeat": 2, "repeat_A": 3.15, "highest_hop": 1, "migration_barrier_eV": {"r²SCAN": 0.02, "PBEsol": 0.07, "RPBE": 0.1}}}], "at_the_boundary": [{"defect": "O on a site", "searched": {"PET-MAD": {"starts": 24, "forms": 10}, "r²SCAN": {"forms": 2}}, "forms": [{"form": "A", "O": {"height_A": 0.8, "neighbours_A": {"Mo": [2.04, 2.07, 2.07, 2.08]}, "next_atom_beyond_those_A": 3.41, "Voronoi_volume_A3": 14.3, "from_the_nearest_Mo_site_A": 1.4, "Bader_charge_e": -1.21}, "over_the_lowest_form_eV": {"r²SCAN": 0.0}}], "lowest_form_over_the_lowest_state_of_O_here_eV": {"r²SCAN": 0.2, "PBEsol": 0.21, "RPBE": 0.17}}, {"defect": "O as an interstitial", "searched": {"PET-MAD": {"starts": 104, "forms": 28, "paths": 206}, "r²SCAN": {"forms": 7, "paths": 8, "further_tops_looked_at": 16}}, "forms": [{"form": "A", "O": {"height_A": 0.85, "neighbours_A": {"Mo": [1.98, 1.99, 2.08, 2.09]}, "next_atom_beyond_those_A": 2.63, "Voronoi_volume_A3": 12.7, "Bader_charge_e": -1.22}, "over_the_lowest_form_eV": {"r²SCAN": 0.0}}, {"form": "B", "O": {"height_A": 0.68, "neighbours_A": {"Mo": [1.98, 2.05, 2.05, 2.06]}, "next_atom_beyond_those_A": 3.1, "Voronoi_volume_A3": 12.6, "Bader_charge_e": -1.22}, "over_the_lowest_form_eV": {"r²SCAN": 0.1}}, {"form": "C", "O": {"height_A": 0.0, "neighbours_A": {"Mo": [2.03, 2.03, 2.21, 2.21]}, "next_atom_beyond_those_A": 2.83, "Voronoi_volume_A3": 11.8, "Bader_charge_e": -1.23}, "over_the_lowest_form_eV": {"r²SCAN": 0.32}}, {"form": "D", "O": {"height_A": 0.0, "neighbours_A": {"Mo": [2.0, 2.08, 2.08, 2.09, 2.09]}, "next_atom_beyond_those_A": 2.99, "Voronoi_volume_A3": 10.9, "Bader_charge_e": -1.24}, "over_the_lowest_form_eV": {"r²SCAN": 0.8}}, {"form": "E", "O": {"height_A": 1.25, "neighbours_A": {"Mo": [2.08, 2.09, 2.11, 2.17, 2.19]}, "next_atom_beyond_those_A": 2.88, "Voronoi_volume_A3": 12.1, "Bader_charge_e": -1.23}, "host_atoms_well_off_their_sites": 1, "over_the_lowest_form_eV": {"r²SCAN": 1.11}}, {"form": "F", "O": {"height_A": 1.56, "neighbours_A": {"Mo": [2.11, 2.13, 2.13, 2.13, 2.21, 2.23]}, "next_atom_beyond_those_A": 3.3, "Voronoi_volume_A3": 10.2, "Bader_charge_e": -1.27}, "over_the_lowest_form_eV": {"r²SCAN": 1.45}}, {"form": "G", "O": {"height_A": 3.03, "neighbours_A": {"Mo": [2.0, 2.02, 2.19, 2.2, 2.27, 2.27]}, "next_atom_beyond_those_A": 3.43, "Voronoi_volume_A3": 10.2, "Bader_charge_e": -1.27}, "over_the_lowest_form_eV": {"r²SCAN": 1.77}}], "lowest_form_over_the_lowest_state_of_O_here_eV": {"r²SCAN": 0.0, "PBEsol": 0.0, "RPBE": 0.0}, "main_hops": [{"hop": 1, "between_forms": ["C", "A"], "atoms_that_move_A": [["O", 1.81]], "O_at_the_top": {"height_A": 0.23, "neighbours_A": {"Mo": [1.97, 2.04, 2.13, 2.22]}, "next_atom_beyond_those_A": 2.72, "Voronoi_volume_A3": 12.7, "Bader_charge_e": -1.21}, "top_over_its_two_ends_eV": {"r²SCAN": [0.31, 0.63]}, "top_over_the_lowest_form_eV": {"r²SCAN": 0.63}}, {"hop": 2, "between_forms": ["D", "E"], "atoms_that_move_A": [["O", 1.32], ["Mo", 1.2]], "O_at_the_top": {"height_A": 0.52, "neighbours_A": {"Mo": [2.06, 2.07, 2.09, 2.14]}, "next_atom_beyond_those_A": 2.51, "Voronoi_volume_A3": 11.8, "Bader_charge_e": -1.22}, "top_over_its_two_ends_eV": {"r²SCAN": [0.89, 0.58]}, "top_over_the_lowest_form_eV": {"r²SCAN": 1.69}}, {"hop": 3, "between_forms": ["F", "E"], "atoms_that_move_A": [["O", 2.0], ["Mo", 0.96]], "O_at_the_top": {"height_A": 0.86, "neighbours_A": {"Mo": [2.02, 2.05, 2.24, 2.3, 2.37]}, "next_atom_beyond_those_A": 2.86, "Voronoi_volume_A3": 12.1, "Bader_charge_e": -1.2}, "top_over_its_two_ends_eV": {"r²SCAN": [0.59, 0.93]}, "top_over_the_lowest_form_eV": {"r²SCAN": 2.04}}, {"hop": 4, "between_forms": ["G", "F"], "atoms_that_move_A": [["O", 1.88]], "O_at_the_top": {"height_A": 2.72, "neighbours_A": {"Mo": [1.98, 1.99, 2.04, 2.12]}, "next_atom_beyond_those_A": 2.51, "Voronoi_volume_A3": 10.8, "Bader_charge_e": -1.23}, "top_over_its_two_ends_eV": {"r²SCAN": [0.51, 0.83]}, "top_over_the_lowest_form_eV": {"r²SCAN": 2.28}}, {"hop": 5, "between_forms": ["G", "B"], "atoms_that_move_A": [["O", 3.3]], "O_at_the_top": {"height_A": 2.66, "neighbours_A": {"Mo": [1.92, 1.93, 1.96, 1.97]}, "next_atom_beyond_those_A": 2.95, "Voronoi_volume_A3": 10.9, "Bader_charge_e": -1.24}, "top_over_its_two_ends_eV": {"r²SCAN": [0.66, 2.33]}, "top_over_the_lowest_form_eV": {"r²SCAN": 2.43}}], "lowest_route_along_[001]": {"hops_in_a_repeat": 2, "repeat_A": {"[001]": 3.15, "[1-50]": 0.0}, "highest_hop": 1, "migration_barrier_eV": {"r²SCAN": 0.63, "PBEsol": 0.6, "RPBE": 0.58}}, "lowest_route_along_[1-50]": {"hops_in_a_repeat": 6, "repeat_A": {"[001]": 1.58, "[1-50]": 8.03}, "highest_hop": 5, "migration_barrier_eV": {"r²SCAN": 2.43, "PBEsol": 2.41, "RPBE": 2.23}}}], "result": {"in the perfect crystal": {"carried_in_r²SCAN_by": "O as an interstitial", "activation_energy_eV": {"r²SCAN": 0.02, "PBEsol": 0.07, "RPBE": 0.1}}, "along [001]": {"carried_in_r²SCAN_by": "O as an interstitial", "activation_energy_eV": {"r²SCAN": 0.63, "PBEsol": 0.6, "RPBE": 0.58}}, "along [1-50]": {"carried_in_r²SCAN_by": "O as an interstitial", "activation_energy_eV": {"r²SCAN": 2.43, "PBEsol": 2.41, "RPBE": 2.23}}, "segregation_energy_eV_negative_if_bound": {"r²SCAN": -2.61, "PBEsol": -2.53, "RPBE": -2.42}, "easiest_top_over_the_lowest_state_in_the_perfect_crystal_eV": {"r²SCAN": -1.98, "PBEsol": -1.93, "RPBE": -1.84}, "easiest_direction_less_the_perfect_crystal_eV": {"r²SCAN": 0.61, "PBEsol": 0.53, "RPBE": 0.48}, "agreement": "The methods agree on the sign. In r²SCAN, PBEsol and RPBE the activation energy is higher along the boundary. They span 0.13 eV, or 21% of the largest.", "with_the_segregation_energy_counted": {"about": "That difference plus the segregation energy is the change in the activation energy of the flux of O, while it's dilute and in equilibrium with the perfect crystal. A strongly bound one soon fills its sites, and then gains less.", "easiest_direction_less_the_perfect_crystal_eV": {"r²SCAN": -2.0, "PBEsol": -2.0, "RPBE": -1.94}, "agreement": "The methods agree on the sign. In r²SCAN, PBEsol and RPBE that flux has a lower activation energy along the boundary. They span 0.06 eV, or 3% of the largest."}, "log10_rates": {"about": "The common logarithm of (kT/h) exp(−E/kT), per second, with that activation energy as E. The prefactor is assumed, and entropies and correlation are left out, so it may be off by a few powers of ten.", "at_100_C": {"easiest direction": {"r²SCAN": 4.4, "PBEsol": 4.8, "RPBE": 5.1, "spread": 0.7}, "perfect crystal": {"r²SCAN": 12.6, "PBEsol": 11.9, "RPBE": 11.5, "spread": 1.1}}, "at_400_C": {"easiest direction": {"r²SCAN": 8.4, "PBEsol": 8.7, "RPBE": 8.8, "spread": 0.4}, "perfect crystal": {"r²SCAN": 13.0, "PBEsol": 12.6, "RPBE": 12.4, "spread": 0.6}}}}, "structures": {"of": "O as an interstitial, at the boundary, relaxed in r²SCAN", "cell_A": [[4.7262, 8.0329, 0.0], [-4.7262, 8.0329, 0.0], [0.0, 0.0, 26.3832]], "boundary_at_z_A": 13.19, "symbols": "Mo Mo Mo Mo Mo Mo Mo Mo Mo Mo Mo Mo Mo Mo Mo Mo Mo Mo Mo Mo Mo Mo Mo Mo Mo Mo Mo Mo Mo Mo Mo Mo Mo Mo Mo Mo Mo Mo Mo Mo Mo Mo Mo Mo Mo Mo Mo Mo Mo Mo Mo Mo Mo Mo Mo Mo Mo Mo Mo Mo Mo Mo Mo Mo Mo Mo Mo Mo Mo Mo Mo Mo Mo Mo Mo Mo Mo Mo Mo Mo Mo Mo Mo Mo Mo Mo Mo Mo Mo Mo Mo Mo Mo Mo Mo Mo Mo Mo Mo Mo Mo Mo Mo Mo Mo Mo Mo Mo Mo Mo Mo Mo Mo Mo Mo Mo Mo Mo Mo Mo Mo Mo Mo Mo Mo Mo O", "lowest_form_A": [[0.0, 6.82, 0.0], [1.58, 1.94, 0.0], [0.0, 3.78, 1.27], [0.0, 0.58, 1.61], [0.0, 0.58, 24.78], [0.0, 3.78, 25.11], [-1.58, 14.86, 0.0], [0.0, 9.97, 0.0], [-1.58, 11.81, 1.27], [-1.58, 8.61, 1.61], [-1.58, 8.61, 24.78], [-1.58, 11.81, 25.11], [1.58, 14.86, 0.0], [3.15, 9.97, 0.0], [1.58, 11.81, 1.27], [1.58, 8.61, 1.61], [1.58, 8.61, 24.78], [1.58, 11.81, 25.11], [1.58, 5.63, 2.18], [1.58, 2.45, 2.97], [-0.0, 7.4, 3.44], [0.0, 4.33, 4.16], [0.0, 1.2, 4.73], [1.57, 6.16, 5.31], [1.57, 3.06, 5.98], [1.58, -0.03, 6.58], [-0.0, 4.92, 7.19], [0.0, 1.81, 7.83], [1.57, 6.76, 8.43], [1.57, 3.65, 9.01], [1.58, 0.58, 9.71], [-0.02, 5.51, 10.22], [0.0, 2.36, 10.93], [1.56, 7.39, 11.53], [1.56, 4.21, 11.93], [1.59, 1.23, 13.17], [0.01, 6.11, 13.18], [1.58, 4.28, 14.48], [1.59, 7.5, 14.79], [-0.02, 2.44, 15.42], [0.03, 5.65, 16.21], [1.58, 0.66, 16.66], [1.58, 3.72, 17.39], [1.58, 6.85, 17.96], [0.01, 1.89, 18.55], [0.0, 4.98, 19.2], [1.58, 0.03, 19.81], [1.58, 3.11, 20.41], [1.58, 6.2, 21.07], [0.0, 1.24, 21.66], [0.0, 4.37, 22.22], [0.0, 7.42, 22.94], [1.58, 2.47, 23.41], [1.58, 5.64, 24.2], [0.0, 13.66, 2.18], [0.0, 10.48, 2.97], [-1.58, 15.43, 3.44], [-1.58, 12.36, 4.16], [-1.58, 9.24, 4.73], [0.0, 14.19, 5.31], [-0.0, 11.09, 5.98], [-0.0, 8.0, 6.58], [-1.58, 12.95, 7.19], [-1.58, 9.85, 7.84], [0.0, 14.8, 8.43], [-0.0, 11.68, 9.01], [-0.01, 8.61, 9.71], [-1.58, 13.56, 10.2], [-1.58, 10.41, 10.97], [0.01, 15.43, 11.53], [-0.01, 12.24, 11.94], [-0.02, 9.26, 13.17], [-1.57, 14.1, 13.18], [0.02, 12.32, 14.48], [-0.0, 15.53, 14.79], [-1.57, 10.49, 15.41], [-1.57, 13.64, 16.18], [0.01, 8.69, 16.66], [-0.0, 11.75, 17.39], [-0.0, 14.88, 17.96], [-1.57, 9.91, 18.54], [-1.57, 13.01, 19.2], [0.0, 8.06, 19.81], [0.0, 11.14, 20.41], [0.0, 14.24, 21.07], [-1.57, 9.28, 21.65], [-1.57, 12.4, 22.22], [-1.57, 15.46, 22.94], [0.0, 10.5, 23.41], [0.0, 13.67, 24.2], [3.15, 13.66, 2.18], [3.15, 10.48, 2.97], [1.58, 15.43, 3.44], [1.58, 12.36, 4.16], [1.58, 9.24, 4.73], [3.15, 14.19, 5.32], [3.15, 11.09, 5.98], [3.15, 8.0, 6.57], [1.58, 12.95, 7.19], [1.57, 9.85, 7.83], [3.15, 14.8, 8.44], [3.15, 11.68, 9.0], [3.15, 8.6, 9.68], [1.59, 13.55, 10.22], [1.56, 10.39, 10.93], [3.15, 15.47, 11.58], [3.14, 12.25, 11.93], [3.15, 9.12, 12.82], [1.57, 14.14, 13.19], [3.16, 12.6, 14.57], [3.16, 15.59, 14.78], [1.6, 10.47, 15.42], [1.56, 13.68, 16.21], [3.16, 8.66, 16.72], [3.16, 11.75, 17.4], [3.15, 14.88, 17.96], [1.57, 9.92, 18.55], [1.58, 13.02, 19.2], [3.15, 8.06, 19.81], [3.16, 11.14, 20.41], [3.15, 14.24, 21.07], [1.58, 9.28, 21.66], [1.58, 12.4, 22.22], [1.58, 15.46, 22.94], [3.15, 10.5, 23.41], [3.15, 13.67, 24.2], [3.16, 10.68, 14.05]], "top_of_the_easiest_route_A": [[0.0, 6.82, 0.0], [1.58, 1.94, 0.0], [0.0, 3.78, 1.27], [0.0, 0.58, 1.61], [0.0, 0.58, 24.78], [0.0, 3.78, 25.11], [-1.58, 14.86, 0.0], [0.0, 9.97, 0.0], [-1.58, 11.81, 1.27], [-1.58, 8.61, 1.61], [-1.58, 8.61, 24.78], [-1.58, 11.81, 25.11], [1.58, 14.86, 0.0], [3.15, 9.97, 0.0], [1.58, 11.81, 1.27], [1.58, 8.61, 1.61], [1.58, 8.61, 24.78], [1.58, 11.81, 25.11], [1.58, 5.63, 2.19], [1.58, 2.46, 2.97], [0.0, 7.41, 3.45], [0.0, 4.36, 4.16], [0.0, 1.23, 4.74], [1.58, 6.19, 5.32], [1.58, 3.1, 5.98], [1.58, 0.01, 6.59], [0.01, 4.96, 7.19], [0.01, 1.87, 7.86], [1.58, 6.83, 8.43], [1.58, 3.71, 9.0], [1.58, 0.65, 9.73], [0.01, 5.61, 10.19], [0.04, 2.41, 11.02], [1.58, 7.5, 11.59], [1.61, 4.43, 11.82], [1.6, 1.0, 13.21], [-0.03, 6.11, 13.2], [1.53, 4.27, 14.48], [1.57, 7.44, 14.81], [-0.03, 2.38, 15.43], [0.0, 5.55, 16.17], [1.57, 0.6, 16.66], [1.57, 3.67, 17.37], [1.57, 6.79, 17.95], [-0.01, 1.83, 18.54], [-0.01, 4.93, 19.19], [1.57, -0.02, 19.8], [1.57, 3.07, 20.4], [1.57, 6.17, 21.06], [-0.0, 1.21, 21.65], [-0.0, 4.34, 22.22], [0.0, 7.4, 22.94], [1.58, 2.46, 23.41], [1.58, 5.63, 24.2], [0.0, 13.66, 2.19], [0.0, 10.5, 2.97], [-1.57, 15.45, 3.45], [-1.57, 12.39, 4.16], [-1.57, 9.26, 4.73], [0.01, 14.22, 5.32], [0.01, 11.13, 5.98], [0.01, 8.05, 6.58], [-1.56, 13.0, 7.18], [-1.57, 9.9, 7.83], [0.01, 14.86, 8.43], [0.01, 11.73, 9.0], [0.01, 8.68, 9.72], [-1.54, 13.66, 10.18], [-1.53, 10.46, 10.92], [0.0, 15.49, 11.59], [-0.0, 12.28, 11.91], [-0.02, 9.28, 13.19], [-1.58, 14.11, 13.2], [-0.03, 12.24, 14.46], [0.0, 15.46, 14.8], [-1.57, 10.42, 15.46], [-1.58, 13.59, 16.18], [-0.0, 8.63, 16.67], [-0.01, 11.7, 17.38], [-0.01, 14.82, 17.94], [-1.58, 9.87, 18.55], [-1.58, 12.97, 19.2], [-0.0, 8.02, 19.8], [-0.0, 11.11, 20.4], [-0.0, 14.2, 21.06], [-1.58, 9.24, 21.65], [-1.58, 12.37, 22.22], [-1.58, 15.44, 22.94], [0.0, 10.49, 23.41], [0.0, 13.66, 24.2], [3.15, 13.67, 2.19], [3.16, 10.5, 2.97], [1.58, 15.45, 3.45], [1.58, 12.39, 4.16], [1.58, 9.27, 4.73], [3.16, 14.22, 5.32], [3.16, 11.13, 5.98], [3.16, 8.05, 6.58], [1.58, 13.0, 7.19], [1.59, 9.9, 7.85], [3.16, 14.86, 8.44], [3.17, 11.73, 9.01], [3.16, 8.68, 9.74], [1.59, 13.63, 10.2], [1.6, 10.46, 10.98], [3.15, 15.51, 11.6], [3.14, 12.33, 11.9], [3.06, 9.21, 13.22], [1.55, 14.05, 13.2], [3.11, 12.27, 14.47], [3.15, 15.46, 14.82], [1.56, 10.42, 15.41], [1.57, 13.58, 16.18], [3.14, 8.64, 16.66], [3.15, 11.7, 17.37], [3.14, 14.82, 17.95], [1.57, 9.87, 18.54], [1.57, 12.97, 19.19], [3.15, 8.02, 19.8], [3.15, 11.1, 20.4], [3.15, 14.2, 21.06], [1.57, 9.24, 21.65], [1.58, 12.37, 22.22], [1.58, 15.44, 22.94], [3.15, 10.49, 23.41], [3.15, 13.66, 24.2], [1.0, 2.86, 12.97]]}, "notes_on_the_results": {"doubts": ["For O as an interstitial, in the perfect crystal: its path is nearly flat, and in r²SCAN, PBEsol and RPBE the point that the search took for its top lies under its lowest form, so the energies count from that point, and the barrier is the size of their difference."]}, "run_times": ["search for forms and paths on the learned potential PET-MAD, 14 runs (126 to 129 atoms): 1 to 702 s each on 8 vCPUs (AMD EPYC, AMD EPYC 9755, Intel Xeon).", "search for forms and paths on the learned potential PET-MAD, 2 runs (126 to 127 atoms): 19 to 2,320 s each on 16 vCPUs (AMD EPYC, AMD EPYC 9755).", "r²SCAN relaxations of forms, paths and saddles in the DFT code, 24 runs (126 to 127 atoms): 132 to 3,522 s each on 16 vCPUs (AMD EPYC, Intel Xeon).", "force constants on the learned potential PET-MAD, from which DFT's optimiser starts (126 atoms): 46 s on 8 vCPUs (AMD EPYC 9755).", "r²SCAN relaxations of forms, paths and saddles in the DFT code (126 atoms): 15 s on one H100.", "r²SCAN single point, with a search for lower electronic states, in the DFT code, 16 runs (126 to 129 atoms): 33 to 70 s each on one H100.", "PBEsol stresses of the perfect crystal, for its lattice, in the DFT code (1 atoms): 5 s on 16 vCPUs (AMD EPYC).", "PBEsol single point, with a search for lower electronic states, in the DFT code, 6 runs (126 to 129 atoms): 26 to 43 s each on one H100.", "RPBE stresses of the perfect crystal, for its lattice, in the DFT code (1 atoms): 4 s on 16 vCPUs (AMD EPYC).", "RPBE single point, with a search for lower electronic states, in the DFT code, 5 runs (126 to 129 atoms): 20 to 43 s each on one H100.", "r²SCAN single point, with a search for lower electronic states, in the DFT code, 2 runs (126 to 128 atoms): 411 to 1,553 s each on 16 vCPUs (Intel Xeon).", "PBEsol single point, with a search for lower electronic states, in the DFT code, 3 runs (126 to 128 atoms): 219 to 436 s each on 16 vCPUs (AMD EPYC, AMD EPYC 9R45, Intel Xeon).", "RPBE single point, with a search for lower electronic states, in the DFT code, 4 runs (126 to 129 atoms): 174 to 560 s each on 16 vCPUs (AMD EPYC, Intel Xeon).", "r²SCAN relaxations of forms, paths and saddles in the DFT code, 4 runs (128 to 129 atoms): 801 to 2,592 s each on 8 vCPUs (AMD EPYC 9755, Intel Xeon)."]}